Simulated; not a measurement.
{"property": "segregation of a dopant, solute or vacancy to a planar fault", "host": "BN", "host_structure": "zinc-blende", "fault": "coherent twin boundary on (1 1 1)", "guest": "interstitial Li, at a charge of +1", "series": ["Interstitials at the coherent twin boundary on (1 1 1) in zinc-blende BN"], "definition": "A segregation energy is that of the cell with the guest at a site, less that with it at the reference, 6.5 Å from the fault's middle. A negative one means that the fault binds the guest. The twin is a rotated one, which keeps the crystal's polarity. The cell has a uniform background of opposite charge, and no free carriers. The record is for this charge alone, which needn't be the stable one. The fault is polar: in r²SCAN an electron's potential energy steps by +0.04 eV across it, as the height rises towards the cation face. So a positive guest lies 0.040 eV higher anywhere below the fault, until free carriers screen the step. Its energies are shifted to count from the crystal on the other side, with the repeated cell's own field taken out. Every method takes r²SCAN's step, so they agree more than they otherwise would.", "method": "r²SCAN, with plane waves and PAW, in a fixed periodic cell of 384 sites, in which the faults lie 17 Å apart and the guest 8.8 Å from its images. The learned potential PET-MAD, which knows no charge, relaxed 46 starts, in the empty spheres and bonds near the fault and far from it. r²SCAN relaxed every atom from 24 starts, among them the potential's lowest forms, shaken and without symmetry. The plane waves faded out smoothly about a cutoff of 510 eV, with Gaussian smearing of 0.01 eV, and energies are taken to zero width. The k-mesh was 3×3×1, shifted off Γ. The DFT code's search for lower electronic states ran on each final structure, and included magnetic ones. HSE06 and PBEsol repeated the main sites as single points on r²SCAN's structures, at 480 and 480 eV. The structures were scaled by 0.999 for PBEsol, which brings the pure host to that functional's own volume. There is no spin–orbit coupling, and no vibration or temperature. Neighbours are listed out to 1.91 Å, or to 1.22 times the nearest one's distance if that is more.", "known_errors": "No segregation energy has been checked against a measurement. Wider or longer cells moved ten guests' energies by 0.003 eV (3%) on average, and at most by 0.019. A search with about three times the starts, and harder shakes, changed one of 32 cases drawn at random by over 0.01 eV: an interstitial H, by 0.08. None of those guests had a lone pair.", "segregation_energy_on_the_lowest_site_found_in_the_fault's_own_layers_eV": {"r2SCAN": -0.635, "HSE06": -0.63, "PBEsol": -0.635}, "agreement": "The methods agree on the sign. They span 0.005, or 1% of their mean size.", "sites": [{"height_ang": 0.0, "segregation_energy_eV": {"r2SCAN": -0.635, "HSE06": -0.63, "PBEsol": -0.635}, "r2SCAN": {"neighbours_ang": "3 N at 1.711, 3 B at 1.779, 3 N at 1.976, 3 B at 2.040", "bader_charge_e": 0.83, "gap_on_a_mesh_that_misses_the_band_edges_eV": 4.7}}, {"height_ang": -1.82, "segregation_energy_eV": {"r2SCAN": 0.025}, "r2SCAN": {"neighbours_ang": "4 N at 1.618, 6 B at 1.900", "bader_charge_e": 0.81, "gap_on_a_mesh_that_misses_the_band_edges_eV": 4.52}}, {"height_ang": 1.85, "segregation_energy_eV": {"r2SCAN": 0.327}, "r2SCAN": {"neighbours_ang": "4 B at 1.696, 3 N at 1.825, 3 N at 1.830", "bader_charge_e": 0.81, "gap_on_a_mesh_that_misses_the_band_edges_eV": 4.66}}, {"height_ang": -2.34, "segregation_energy_eV": {"r2SCAN": 0.377}, "r2SCAN": {"neighbours_ang": "4 B at 1.697, 3 N at 1.823, 3 N at 1.831", "bader_charge_e": 0.81, "gap_on_a_mesh_that_misses_the_band_edges_eV": 4.47}}, {"height_ang": 2.36, "segregation_energy_eV": {"r2SCAN": -0.01}, "r2SCAN": {"neighbours_ang": "4 N at 1.619, 6 B at 1.899", "bader_charge_e": 0.81, "gap_on_a_mesh_that_misses_the_band_edges_eV": 4.59}}, {"height_ang": -3.91, "segregation_energy_eV": {"r2SCAN": 0.04}, "r2SCAN": {"neighbours_ang": "4 N at 1.617, 6 B at 1.899", "bader_charge_e": 0.81, "gap_on_a_mesh_that_misses_the_band_edges_eV": 4.42}}, {"height_ang": 3.93, "segregation_energy_eV": {"r2SCAN": 0.348}, "r2SCAN": {"neighbours_ang": "4 B at 1.695, 3 N at 1.824, 3 N at 1.830", "bader_charge_e": 0.81, "gap_on_a_mesh_that_misses_the_band_edges_eV": 4.46}}, {"height_ang": -4.42, "segregation_energy_eV": {"r2SCAN": 0.39}, "r2SCAN": {"neighbours_ang": "4 B at 1.695, 3 N at 1.824, 3 N at 1.830", "bader_charge_e": 0.81, "gap_on_a_mesh_that_misses_the_band_edges_eV": 4.39}}, {"height_ang": 4.45, "segregation_energy_eV": {"r2SCAN": -0.001}, "r2SCAN": {"neighbours_ang": "4 N at 1.617, 6 B at 1.899", "bader_charge_e": 0.81, "gap_on_a_mesh_that_misses_the_band_edges_eV": 4.45}}, {"height_ang": -5.99, "segregation_energy_eV": {"r2SCAN": 0.04}, "r2SCAN": {"neighbours_ang": "4 N at 1.617, 6 B at 1.899", "bader_charge_e": 0.81, "gap_on_a_mesh_that_misses_the_band_edges_eV": 4.38}}, {"height_ang": 6.53, "role": "the reference", "stands_at_eV": 0.0, "r2SCAN": {"neighbours_ang": "4 N at 1.617, 6 B at 1.899", "bader_charge_e": 0.81, "gap_on_a_mesh_that_misses_the_band_edges_eV": 4.39}}, {"height_ang": 8.1, "segregation_energy_eV": {"r2SCAN": 0.348}, "r2SCAN": {"neighbours_ang": "4 B at 1.695, 3 N at 1.824, 3 N at 1.830", "bader_charge_e": 0.81, "gap_on_a_mesh_that_misses_the_band_edges_eV": 4.36}}], "clean_fault_r2SCAN": {"energy_mJ_per_m2": 93.8, "expansion_along_the_normal_ang": 0.019, "volume_for_each_site_ang3": 5.89}, "perfect_crystal_r2SCAN": {"space_group": "F-43m (216)", "unstrained_cell_to_which_the_indices_refer": {"a_ang": 3.61, "b_ang": 3.61, "c_ang": 3.61, "alpha": 90.0, "beta": 90.0, "gamma": 90.0}, "bulk_modulus_at_fixed_shape_and_sites_GPa": 391, "unstrained_gap_eV": 5.0}, "structures_r2SCAN": {"about": "The atoms are those nearest the guest, in Å from it, with z along the fault's normal.", "cell_ang": [[7.657, -4.421, 0.0], [0.0, 8.842, 0.0], [0.0, 0.0, 33.382]], "at_a_height_of_0.0_ang": ["Li 0.000 0.000 0.000", "N 1.307 0.755 0.806", "N 0.000 -1.509 0.806", "N -1.307 0.755 0.806", "B 1.360 0.785 -0.834", "B 0.000 -1.571 -0.834", "B -1.360 0.785 -0.834", "N -1.282 -0.740 -1.309", "N 0.000 1.480 -1.310", "N 1.282 -0.740 -1.310", "B -1.318 -0.761 1.359", "B 0.000 1.522 1.359", "B 1.318 -0.761 1.359"], "at_the_reference": ["Li 0.000 0.000 0.000", "N -1.319 -0.762 0.543", "N 0.000 1.523 0.543", "N 1.319 -0.762 0.543", "N 0.000 0.000 -1.619", "B -1.341 -0.774 -1.098", "B 0.000 1.548 -1.098", "B 1.341 -0.774 -1.098", "B -1.339 0.773 1.104", "B 0.000 -1.547 1.104", "B 1.339 0.773 1.104"]}, "run_times": ["r²SCAN relaxation of the perfect crystal, in the DFT code (2 atoms): 6 s on 8 vCPUs (AMD EPYC).", "r²SCAN relaxation of a fault, with single points of it and of the perfect crystal, in the DFT code, 2 runs (32 to 68 atoms): 139 to 460 s each on 16 vCPUs (Intel Xeon).", "a search of a guest's sites and forms on the learned potential PET-MAD (384 atoms): 734 s on 32 vCPUs (AMD EPYC).", "r²SCAN runs of the wide cell without a guest, in the DFT code, 2 runs (384 atoms): 27 to 224 s each on 16 vCPUs (AMD EPYC).", "r²SCAN relaxation and single point of a guest at one site, in the DFT code, 24 runs (385 atoms): 425 to 2,318 s each on 16 vCPUs (AMD EPYC, Intel Xeon).", "HSE06 single points on r²SCAN's structures, in the DFT code (385 atoms): 1,846 s on 32 vCPUs (AMD EPYC).", "PBEsol search for the perfect crystal's volume, in the DFT code (2 atoms): 4 s on 8 vCPUs (AMD EPYC).", "PBEsol single points on r²SCAN's structures, in the DFT code, 2 runs (385 atoms): 199 to 437 s each on 16 vCPUs (AMD EPYC, Intel Xeon)."]}